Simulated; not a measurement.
{"title": "Ordered monolayers of R–SO₃H (R = butyl) on bare Co(0001)", "method": "Plane-wave PAW DFT in VASP 6.6.1, at 0 K with no vibrations. rev-vdW-DF2 relaxed the structures, and r²SCAN+rVV10, optB88-vdW and BEEF-vdW are single points on those. The three vdW-DFs use VASP's recommended PAW datasets at 500 eV, and r²SCAN+rVV10 harder ones at 600 eV. The single points have real-space projectors, a dipole correction and on a metal a finer mesh of k-points than the relaxations. Smearing is Gaussian, of 0.15 eV on a metal and otherwise 0.03, and energies are extrapolated to none. At each density, rigid molecules with extended chains were packed from random starts, the learned potential PET-MAD-S with D3 relaxed and varied the best of those, and DFT relaxed the lowest few. The free molecule is the lowest of up to four conformers, with its chain extended. The face is a ferromagnet, with collinear spins.", "known_errors": "This kind of calculation missed our marks against measured monolayers, each of which was compared at its measured density, or else at the one with the lowest energy per molecule. For 33 layers the change of work function was off by 0.5 to 0.6 eV (69 to 87%, by the functional), mostly too negative, which is about as poor as guessing one value. Only 8 of those were measured from a clean face, and there rev-vdW-DF2 was off by 0.4 eV (56%). The tilts of 22 were off by 23° (109%), mostly too large. The thicknesses of 13 were off by 18%, and the densities of 18 by 19%, both mostly too small. The energies are unchecked. A second, harder search of 55 random layers found a packing over 0.1 eV lower for 3 of them, by up to 0.3 eV (16%). It moved their changes of work function, which depend strongly on the packing, by about 0.14 eV (12%) on average, and by up to 1.6 eV. Finer k-points moved 16 layers' energies by at most 0.02 eV (0.3% on average). The layer is a perfect crystal with at most three molecules in its cell, on a flat face. So small a cell can space the heads unevenly, which overstates a layer's crowding. A real layer has disordered chains, domains and pinholes, and may rebuild the face, as thiolates do on Cu, Ag and Au by binding adatoms. The search started from the stated form of the head, with acidic protons free to move, so another form may be lower. No barrier to forming the layer, or to its falling apart, was calculated. The energies leave out the entropy that a gas loses on binding, and any solvent, so they don't by themselves say which density forms. ", "face": {"name": "bare Co(0001)", "made": "The slab was cut from the bulk crystal, with 4 atomic layers. The lowest 2 are held at the bulk's places. It keeps the lattice constants of r²SCAN+rVV10, and was relaxed again in each layer's own cell."}, "molecule": {"formula": "C₄H₁₀O₃S", "smiles": "OS(=O)(=O)CCCC", "R": "butyl"}, "equation": "R–SO₃H → RSO₃* + ½ H₂", "notation": "* marks what is on the face, and a negative energy is downhill from the clean face and the gas. A tilt is from the face's normal, and the thickness runs from the clean face's highest atom to each molecule's highest, both other than H, and is averaged over the cell's molecules. The change of work function is that of the vacuum level over the face, against that under the slab. The change of moment is the whole cell's spin less the clean slab's, and is uncertain by about 0.2 μB, a third of a thiolate's.", "layers": [{"molecules_per_nm²": 4.76, "area_per_molecule_Å²": 21.0, "molecules_in_the_cell": 1, "k_points": "8×10, and 6×7 in r²SCAN+rVV10", "energy_of_the_equation_per_molecule_eV": {"rev-vdW-DF2": -1.58, "r²SCAN+rVV10": -1.72, "optB88-vdW": -1.87, "BEEF-vdW": -1.11}, "energy_per_area_in_rev-vdW-DF2_eV_per_nm²": -7.5, "change_of_work_function_eV": {"rev-vdW-DF2": -0.8, "r²SCAN+rVV10": -0.78, "optB88-vdW": -0.74, "BEEF-vdW": -0.59}, "change_of_moment_per_molecule_μB": {"rev-vdW-DF2": 0.1, "r²SCAN+rVV10": 0.3, "optB88-vdW": 0.0, "BEEF-vdW": 0.0}, "work_function_of_the_clean_slab_eV": {"rev-vdW-DF2": 5.23, "r²SCAN+rVV10": 5.11, "optB88-vdW": 5.23, "BEEF-vdW": 5.14}, "tilt_of_each_tail_degrees": [32], "thickness_Å": 7.3, "gauche_bonds_within_the_cell's_tails": 0, "each_molecule's_bonds_to_the_face_Å": ["O–Co 1.99, O–Co 2.00"], "packings_relaxed_with_the_potential": 75, "DFT's_other_packings_above_it_eV_per_molecule": [0.11, 0.29]}, {"molecules_per_nm²": 3.81, "area_per_molecule_Å²": 26.3, "molecules_in_the_cell": 1, "k_points": "7×10, and 5×7 in r²SCAN+rVV10", "energy_of_the_equation_per_molecule_eV": {"rev-vdW-DF2": -1.5, "r²SCAN+rVV10": -1.65, "optB88-vdW": -1.76, "BEEF-vdW": -1.09}, "energy_per_area_in_rev-vdW-DF2_eV_per_nm²": -5.7, "change_of_work_function_eV": {"rev-vdW-DF2": -0.54, "r²SCAN+rVV10": -0.6, "optB88-vdW": -0.49, "BEEF-vdW": -0.36}, "change_of_moment_per_molecule_μB": {"rev-vdW-DF2": 0.1, "r²SCAN+rVV10": 0.4, "optB88-vdW": 0.0, "BEEF-vdW": 0.1}, "work_function_of_the_clean_slab_eV": {"rev-vdW-DF2": 5.22, "r²SCAN+rVV10": 5.11, "optB88-vdW": 5.23, "BEEF-vdW": 5.14}, "tilt_of_each_tail_degrees": [45], "thickness_Å": 6.6, "gauche_bonds_within_the_cell's_tails": 0, "each_molecule's_bonds_to_the_face_Å": ["O–Co 1.99, O–Co 2.00"], "packings_relaxed_with_the_potential": 74, "DFT's_other_packings_above_it_eV_per_molecule": [0.06, 0.07]}, {"molecules_per_nm²": 3.17, "area_per_molecule_Å²": 31.5, "molecules_in_the_cell": 1, "k_points": "7×9, and 5×6 in r²SCAN+rVV10", "energy_of_the_equation_per_molecule_eV": {"rev-vdW-DF2": -1.57, "r²SCAN+rVV10": -1.78, "optB88-vdW": -1.8, "BEEF-vdW": -1.07}, "energy_per_area_in_rev-vdW-DF2_eV_per_nm²": -5.0, "change_of_work_function_eV": {"rev-vdW-DF2": -2.11, "r²SCAN+rVV10": -2.16, "optB88-vdW": -2.06, "BEEF-vdW": -1.95}, "change_of_moment_per_molecule_μB": {"rev-vdW-DF2": 0.0, "r²SCAN+rVV10": 0.5, "optB88-vdW": -0.1, "BEEF-vdW": 0.0}, "work_function_of_the_clean_slab_eV": {"rev-vdW-DF2": 5.23, "r²SCAN+rVV10": 5.14, "optB88-vdW": 5.23, "BEEF-vdW": 5.14}, "tilt_of_each_tail_degrees": [81], "thickness_Å": 5.0, "gauche_bonds_within_the_cell's_tails": 0, "each_molecule's_bonds_to_the_face_Å": ["O–Co 2.06, O–Co 2.06, O–Co 2.21"], "packings_relaxed_with_the_potential": 80, "DFT's_other_packings_above_it_eV_per_molecule": [0.04]}], "between_the_densities": {"molecules_per_nm²_with_the_lowest_energy_per_molecule": {"rev-vdW-DF2": 4.76, "r²SCAN+rVV10": 3.17, "optB88-vdW": 4.76, "BEEF-vdW": 4.76}, "one_density_is_within_0.05_eV_of_the_lowest_in_every_method": false, "energy_of_each_added_molecule_eV": {"from 3.17 to 3.81 per nm²": {"rev-vdW-DF2": -1.1, "r²SCAN+rVV10": -1.0, "optB88-vdW": -1.6, "BEEF-vdW": -1.2}, "from 3.81 to 4.76 per nm²": {"rev-vdW-DF2": -1.9, "r²SCAN+rVV10": -2.0, "optB88-vdW": -2.3, "BEEF-vdW": -1.2}}, "note": "An added molecule's energy is a small difference between two layers, which magnifies their errors several times."}, "structure_of_one_layer": {"molecules_per_nm²": 4.76, "cell_Å": [[-4.927, 0.0, 0.0], [0.0, -4.267, 0.0], [0.0, 0.0, 36.0]], "atoms_Å": ["Co -3.69 -0.71 1.00 held", "Co -2.46 -1.42 3.00 held", "Co -3.71 -0.72 5.02", "Co -2.46 -1.43 6.92", "Co -1.23 -0.71 1.00 held", "Co 0.00 -1.42 3.00 held", "Co -1.22 -0.70 5.05", "Co 0.02 -1.42 7.04", "Co -2.46 -2.84 1.00 held", "Co -1.23 -3.56 3.00 held", "Co -2.46 -2.85 5.02", "Co -1.26 -3.55 7.02", "Co 0.00 -2.84 1.00 held", "Co -3.69 -3.56 3.00 held", "Co -0.02 -2.83 5.05", "Co -3.70 -3.56 6.92", "O -6.64 -1.26 10.63", "S -5.72 -0.45 9.87", "O -6.44 0.53 8.98", "O -4.74 -1.25 9.03", "C -4.71 0.49 11.01", "C -4.23 -0.35 12.18", "C -3.38 0.50 13.14", "C -2.79 -0.32 14.29", "H -5.37 1.32 11.32", "H -3.88 0.91 10.41", "H -5.10 -0.76 12.72", "H -3.63 -1.19 11.81", "H -3.99 1.32 13.54", "H -2.56 0.97 12.56", "H -3.59 -0.78 14.90", "H -2.19 0.32 14.96", "H -2.15 -1.13 13.92"]}, "run_times": ["rev-vdW-DF2 relaxation of a molecule in VASP, with the learned potential PET-MAD-S choosing the steps, 3 runs (18 atoms): 219 to 421 s each on 32 vCPUs (AMD EPYC, Intel Xeon).", "single points of a molecule in VASP, in rev-vdW-DF2, optB88-vdW, BEEF-vdW (18 atoms): 311 s on 32 vCPUs (AMD EPYC).", "single points of a molecule in VASP, in r²SCAN+rVV10 (18 atoms): 372 s on 32 vCPUs (AMD EPYC).", "rev-vdW-DF2 relaxation of a molecule in VASP, with the learned potential PET-MAD-S choosing the steps (2 atoms): 160 s on 8 vCPUs (AMD EPYC).", "single points of a molecule in VASP, in rev-vdW-DF2, optB88-vdW, BEEF-vdW (2 atoms): 206 s on 8 vCPUs (AMD EPYC).", "single points of a molecule in VASP, in r²SCAN+rVV10 (2 atoms): 183 s on 8 vCPUs (AMD EPYC).", "search over packings with the learned potential PET-MAD-S and D3, 3 runs (33 to 41 atoms): 122 to 176 s each on 16 vCPUs (Intel Xeon).", "rev-vdW-DF2 relaxation in VASP, with the learned potential PET-MAD-S choosing the steps, 17 runs (16 to 41 atoms): 1,473 to 5,361 s each on 16 vCPUs (AMD EPYC, Intel Xeon).", "single points in VASP, in rev-vdW-DF2, optB88-vdW, BEEF-vdW, with spin, 8 runs (16 to 41 atoms): 1,405 to 7,057 s each on 32 vCPUs (AMD EPYC, Intel Xeon).", "single points in VASP, in r²SCAN+rVV10, with spin, 6 runs (16 to 41 atoms): 3,676 to 9,487 s each on 32 vCPUs (AMD EPYC, Intel Xeon)."]}